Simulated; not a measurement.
{"material": "P-31m Ta₂N(0001) on Pa-3 SrN₂O₆(111)", "family": "metals on semiconductors and insulators", "design": {"substrate": "SrN2O6", "film": "Ta2N", "fit": 1}, "method": "One abrupt interface between two stoichiometric slabs in vacuum, at 0 K, with the film strained to the substrate. Indices are on the axes of each space group's standard setting. Each crystal was relaxed beforehand in r²SCAN+rVV10 in VASP. The learned potential PET-MAD ranked its faces and endings, and with D3 chose the arrangement, and but for magnetic metals and some other magnets set the film's thinning and inner displacements and each slab's far face, which DFT holds as they are. r²SCAN+rVV10 in our DFT code (PAW, 480 eV, dipole correction) relaxed up to 6 Å on each side of the interface, and the same atoms of each slab alone, for up to three pairs of endings. The values are those of the pair with the highest work of separation less the cost of its two cuts, which is the potential's less what the bare slabs gain in DFT. Band edges are those of the unstrained bulk crystals in HSE06, plus any spin–orbit shift from r²SCAN in VASP, lined up by the atoms' potentials in each slab's middle, and followed to the interface along any field there.", "check_against_measurements": {"summary": "The barriers were compared with published measurements on 249 pairs, whatever face was measured and with a pair's two barriers related by its measured gap, and were 0.45 eV off for electrons and 0.53 for holes (root mean square), with the largest misses on wide gaps. Their differences between two substrates under one metal beat predicting none, though for electrons only narrowly without the gaps of over 5 eV, but those between two metals on one substrate didn't: they were 0.44 eV off against 0.38, though 70% of those measured at 0.2 eV or more had the right sign. The works were compared with those of 62 pairs, mostly from liquid drops on ceramics or glass and then raised by 28% (the median by which the solid metals' calculated surface energies exceed their liquids' measured surface tensions), and were 0.76 J/m² too high on average, most of all on nitrides, SiC and diamond, and their differences were worse than predicting none (1.04 against 0.54 J/m²). The dipole is unchecked. Where two metals' barriers were calculated to differ by 0.65 eV or more, the measured difference was typically a third of that, so a ranking of metals is the calculation's, and may not hold in real contacts. The 25 electron barriers that were calculated at 0.6 eV or less, with 1.5 eV or more for holes, were 0.5 eV too low on average. About a fifth of the library was added after this comparison: most of its magnets, ordered alloys and semimetals, every crystal of over 24 atoms, and those with Pr, Nd or a noble gas. Eleven electron barriers with those metals, seven of them Cr's, were then 0.77 eV off, or 0.43 without Cr on BN, which was 2.2 eV too low. Three more were stopped unfinished.", "properties": {"electron barrier": {"bar": "missed, with an error in a change of substrate of 0.63 eV, against a bar of 0.40 and 1.31 for predicting no change", "least_change_taken_as_resolved": "0.65 eV"}, "hole barrier": {"bar": "missed, with an error in a change of substrate of 0.80 eV, against a bar of 0.40 and 1.71 for predicting no change", "least_change_taken_as_resolved": "0.8 eV"}}, "failed": {"a barrier's change between two metals on one substrate": "an error of 0.44 eV, against a bar of 0.40 and 0.38 for predicting no change", "work of separation": "an error in a change of 1.04 J/m², against a bar of 0.45 and 0.54 for predicting no change"}}, "known_limit": "Against measurements of liquid metals on crystals with a gap, this method's works of separation did worse than predicting no change. They are those of ideal, clean faces, and can be many times the measured ones, above all on diamond, SiC and nitrides.", "warnings": ["Only those faces of SrN₂O₆ that have small cells were tried, so it may have one of lower energy.", "Nothing tests how far the two crystals would react in time, or whether this interface could be grown. Other faces, endings or oxygen contents can give very different values."], "caution": "Some of these results are doubtful; see the notes after them.", "substrate": {"formula": "SrN2O6", "space_group": "Pa-3", "lattice_lengths_A": [7.684, 7.684, 7.684], "face": "(111)", "cells_in_the_ending": 1, "outer_planes_before_relaxing": "O₆, N₃ at 0.6 Å, NO₆ at 1.9 Å, Sr₄NO₃ at 2.2 Å", "on_the_relaxed_bare_face": "each element's outermost atom lies at a depth of 0.0 Å for O, 0.6 Å for N and 2.0 Å for Sr", "hse06_gap_eV": 5.78, "r2scan_rvv10_gap_without_spin_orbit_coupling_eV": 4.31, "spin_orbit_coupling_included": true, "bare_ionisation_energy_eV": 9.87, "bare_electron_affinity_eV": 4.09}, "film": {"formula": "Ta2N", "space_group": "P-31m", "lattice_lengths_A": [5.279, 5.279, 4.923], "face": "(0001)", "cells_in_the_ending": 1, "outer_planes_before_relaxing": "Ta₃, N at 1.2 Å, Ta₃ at 2.4 Å", "on_the_relaxed_bare_face": "each element's outermost atom lies at a depth of 0.0 Å for Ta and 1.1 Å for N", "note": "The lattice lengths are the unstrained crystal's, and the bare levels the strained film's.", "bare_work_function_eV": 4.89}, "fit": "4 cells of Ta₂N(0001) on 1 of SrN₂O₆(111), with [2-1-10] along [10-1], in 102.3 Å² and 288 atoms; the film is strained by +2.9% and +2.9% in the plane and −3.0% along its normal", "values": {"electron_barrier_eV": 0.86, "hole_barrier_eV": 4.92, "work_of_separation_J_per_m2": 6.78, "shortest_distance_across_A": 1.87, "interface_dipole_eV": -0.06}, "standard_errors": {}, "definitions": {"electron_barrier_eV": "The substrate's conduction edge less the Fermi level.", "hole_barrier_eV": "The Fermi level less the substrate's valence edge.", "work_of_separation_J_per_m2": "The energy to part the interface into two relaxed slabs, with the film still strained.", "shortest_distance_across_A": "The shortest distance between an atom of the substrate and one of the film.", "interface_dipole_eV": "How far joining raises the film's levels against the substrate's, from where a common vacuum level puts them."}, "search": ["the learned potential PET-MAD, with D3's dispersion, relaxed 64 placings of 3 pairs of endings, and has a work of separation of 6.39 J/m² for this one", "SrN₂O₆ ends, before relaxing and in one cell of its face, in O₆, N₃ at 0.6 Å, NO₆ at 1.9 Å, Sr₄NO₃ at 2.2 Å", "Ta₂N ends, before relaxing and in one cell of its face, in Ta₃, N at 1.2 Å, Ta₃ at 2.4 Å"], "other_endings": [], "bonding": "shortest distance across 1.87 Å (Ta–O, the film's atom first); contacts within 1.17 times their covalent radii and 0.7 Å of both atoms' shortest: Ta–O 26.4 per nm² at 1.87–2.24 Å, Ta–N 8.8 per nm² at 1.99–2.32 Å", "structure": {"cell_A": [[10.867, 0.0, 0.0], [-5.433, 9.411, 0.0], [0.0, 0.0, 50.4]], "symbols": "O O O O O O N N N O O O N O O O Sr Sr Sr Sr O O O N O O O N N N O O O O O O O O O O O O N N N O O O N O O O Sr Sr Sr Sr O O O N O O O N N N O O O O O O O O O O O O N N N O O O N O O O Sr Sr Sr Sr O O O N O O O N N N O O O O O O O O O O O O N N N O O O N O O O Sr Sr Sr Sr O O O N O O O N N N O O O O O O O O O O O O N N N O O O N O O O Sr Sr Sr Sr O O O N O O O N N N O O O O O O N N Ta Ta Ta N Ta Ta Ta N N Ta Ta Ta N Ta Ta Ta N N Ta Ta Ta N Ta Ta Ta N N Ta Ta Ta N Ta Ta Ta N N Ta Ta Ta N Ta Ta Ta N N Ta Ta Ta N Ta Ta Ta N N Ta Ta Ta N Ta Ta Ta N N Ta Ta Ta N Ta Ta Ta N N Ta Ta Ta N Ta Ta Ta N N Ta Ta Ta N Ta Ta Ta N N Ta Ta Ta N Ta Ta Ta N N Ta Ta Ta N Ta Ta Ta", "substrate_atoms": 180, "positions_from_the_learned_potential_A": [[3.96, 6.55, 7.25], [3.21, 0.15, 7.23], [9.08, 2.73, 7.23], [-1.39, 7.55, 7.2], [-0.44, 4.44, 7.2], [1.8, 6.83, 7.2], [-1.68, 8.59, 7.8], [-1.19, 3.68, 7.8], [2.84, 6.57, 7.8], [-1.38, 3.85, 9.05], [2.78, 6.3, 9.05], [-1.42, 8.68, 9.04], [10.86, 0.0, 9.03], [-4.43, 8.67, 9.05], [0.13, 1.24, 9.03], [4.28, 8.91, 9.05], [0.0, 6.27, 9.12], [5.36, 6.28, 9.37], [2.75, 1.5, 9.36], [8.18, 1.63, 9.37], [4.31, 3.71, 9.0], [5.48, 1.89, 9.02], [6.48, 3.81, 9.03], [5.42, 3.14, 9.01], [1.39, 8.74, 9.57], [-2.85, 6.25, 9.57], [1.44, 3.83, 9.57], [1.74, 4.09, 10.75], [1.01, 8.87, 10.76], [-2.76, 5.86, 10.76], [1.28, 5.1, 11.32], [0.36, 7.96, 11.32], [-1.65, 5.76, 11.31], [7.06, 5.58, 11.4], [2.52, 3.33, 11.39], [6.73, 0.51, 11.39], [3.8, 0.62, 11.62], [8.44, 2.99, 11.62], [4.06, 5.81, 11.63], [9.59, 1.15, 11.65], [5.08, 7.73, 11.66], [1.64, 0.55, 11.65], [9.18, 2.18, 12.23], [4.39, 6.86, 12.23], [2.73, 0.37, 12.23], [4.02, 7.03, 13.41], [-2.67, 9.38, 13.41], [-1.35, 2.41, 13.41], [5.43, 3.14, 13.6], [6.5, 2.47, 13.6], [5.48, 4.4, 13.6], [4.32, 2.55, 13.6], [-0.0, 0.0, 13.75], [5.43, 0.0, 13.75], [-2.72, 4.71, 13.75], [2.72, 4.71, 13.75], [-1.07, 6.95, 13.9], [-0.05, 5.02, 13.9], [1.11, 6.86, 13.9], [0.0, 6.27, 13.9], [1.41, 2.38, 14.09], [8.1, 0.03, 14.09], [6.79, 7.0, 14.09], [-3.74, 7.25, 15.28], [1.03, 2.54, 15.28], [2.72, 9.03, 15.28], [-4.13, 8.31, 15.83], [0.3, 1.68, 15.83], [3.83, 8.83, 15.83], [1.65, 8.8, 15.91], [-3.02, 6.44, 15.91], [1.36, 3.58, 15.91], [-1.65, 3.75, 16.02], [3.02, 6.11, 16.02], [-1.36, 8.97, 16.02], [4.13, 4.23, 16.1], [5.13, 1.46, 16.1], [7.04, 3.72, 16.1], [3.74, 5.3, 16.66], [4.41, 0.59, 16.66], [8.15, 3.52, 16.66], [4.02, 0.76, 17.84], [8.2, 3.1, 17.84], [4.08, 5.55, 17.84], [0.0, 6.27, 18.04], [1.07, 5.6, 18.04], [0.05, 7.53, 18.04], [-1.11, 5.69, 18.04], [5.43, 3.14, 18.18], [0.0, 3.14, 18.18], [2.72, 7.84, 18.18], [-2.72, 7.84, 18.18], [9.8, 0.67, 18.33], [5.39, 8.15, 18.33], [1.11, 0.59, 18.33], [-0.0, 0.0, 18.33], [6.85, 5.51, 18.53], [2.67, 3.17, 18.53], [6.79, 0.72, 18.53], [7.12, 0.98, 19.71], [6.46, 5.68, 19.71], [2.72, 2.75, 19.71], [6.74, 2.04, 20.27], [5.73, 4.82, 20.27], [3.83, 2.56, 20.27], [1.65, 2.53, 20.35], [7.85, 0.17, 20.35], [6.8, 6.72, 20.35], [3.78, 6.88, 20.46], [-2.42, 9.25, 20.46], [-1.36, 2.69, 20.46], [-1.3, 7.37, 20.54], [-0.3, 4.6, 20.54], [1.6, 6.85, 20.54], [-1.69, 8.43, 21.09], [-1.03, 3.73, 21.09], [2.72, 6.66, 21.09], [-1.41, 3.9, 22.28], [2.76, 6.24, 22.28], [-1.35, 8.69, 22.28], [-0.0, 0.0, 22.47], [-4.37, 8.74, 22.47], [0.05, 1.26, 22.47], [4.32, 8.82, 22.47], [0.0, 6.27, 22.62], [5.43, 6.27, 22.62], [2.72, 1.57, 22.62], [8.15, 1.57, 22.62], [4.37, 3.81, 22.77], [5.39, 1.88, 22.77], [6.55, 3.72, 22.77], [5.43, 3.14, 22.77], [1.41, 8.65, 22.96], [-2.76, 6.31, 22.96], [1.35, 3.86, 22.96], [1.53, 3.98, 24.19], [1.15, 8.81, 24.16], [-2.81, 6.04, 24.17], [1.04, 4.96, 24.8], [0.43, 8.0, 24.77], [-1.76, 5.91, 24.86], [6.92, 5.83, 24.73], [2.21, 3.12, 24.82], [7.14, 0.37, 24.78], [4.04, 0.87, 25.16], [8.51, 2.84, 24.95], [4.07, 5.62, 25.02], [9.9, 1.29, 25.51], [4.86, 7.67, 25.23], [1.96, 0.32, 25.19], [9.23, 2.28, 25.83], [4.24, 6.68, 25.73], [3.08, 0.31, 25.73], [3.83, 6.74, 26.89], [-2.17, 9.17, 26.87], [9.24, 2.72, 26.98], [5.13, 3.36, 27.73], [6.42, 2.04, 28.6], [5.6, 4.42, 28.32], [4.02, 2.95, 28.29], [-5.04, 9.09, 27.28], [5.89, 0.12, 27.04], [7.64, 4.7, 26.84], [2.38, 4.52, 26.94], [-1.26, 6.6, 28.39], [0.18, 4.96, 28.16], [0.54, 6.83, 27.14], [-0.16, 6.15, 27.9], [1.28, 2.51, 27.92], [2.55, 8.83, 28.44], [6.89, 6.79, 27.95], [7.05, 6.59, 29.27], [1.42, 2.77, 29.23], [2.2, 7.79, 29.3], [-3.77, 9.33, 29.5], [9.78, 1.47, 29.44], [4.67, 7.87, 29.45], [-0.25, 9.24, 29.48], [8.13, 4.37, 29.37], [2.64, 4.92, 29.39], [-0.2, 3.07, 43.2], [2.52, 4.63, 43.2], [4.3, 4.59, 42.34], [1.67, 6.2, 42.34], [1.58, 3.12, 42.34], [-0.2, 6.21, 41.17], [3.43, 3.07, 39.99], [3.43, 6.2, 39.99], [0.71, 4.63, 39.99], [-0.2, 3.07, 38.79], [2.52, 4.64, 38.79], [4.32, 4.63, 37.58], [1.62, 6.21, 37.58], [1.61, 3.08, 37.58], [-0.2, 6.21, 36.4], [3.44, 3.08, 35.21], [3.42, 6.2, 35.21], [0.71, 4.63, 35.21], [-0.19, 3.08, 34.01], [2.53, 4.64, 34.0], [4.34, 4.65, 32.75], [1.61, 6.17, 32.77], [1.64, 3.08, 32.81], [-0.21, 6.14, 31.6], [3.41, 3.11, 30.33], [3.53, 6.4, 30.32], [0.83, 4.48, 30.36], [5.24, 3.07, 43.2], [7.96, 4.63, 43.2], [-1.13, 4.59, 42.34], [7.1, 6.2, 42.34], [7.02, 3.12, 42.34], [5.24, 6.21, 41.17], [8.86, 3.07, 39.99], [-2.01, 6.2, 39.99], [6.14, 4.63, 39.99], [5.24, 3.07, 38.79], [7.95, 4.64, 38.79], [-1.11, 4.63, 37.58], [7.05, 6.21, 37.58], [7.04, 3.08, 37.58], [5.24, 6.21, 36.4], [8.85, 3.07, 35.21], [-2.01, 6.19, 35.22], [6.15, 4.63, 35.21], [5.25, 3.09, 34.0], [7.97, 4.62, 34.0], [-1.1, 4.62, 32.74], [7.05, 6.2, 32.83], [7.04, 3.07, 32.74], [5.25, 6.21, 31.64], [8.89, 2.98, 30.44], [-2.07, 6.09, 30.39], [6.21, 4.74, 30.37], [-2.91, 7.77, 43.2], [-0.19, 9.34, 43.2], [1.59, 9.29, 42.34], [4.39, 1.5, 42.34], [-1.13, 7.83, 42.34], [2.52, 1.5, 41.17], [0.71, 7.78, 39.99], [6.14, 1.5, 39.99], [-2.01, 9.34, 39.99], [-2.91, 7.77, 38.79], [-0.2, 9.35, 38.79], [1.61, 9.34, 37.58], [4.34, 1.5, 37.58], [-1.11, 7.79, 37.58], [2.52, 1.5, 36.4], [0.71, 7.77, 35.2], [6.13, 1.5, 35.21], [-1.99, 9.34, 35.23], [-2.92, 7.76, 34.05], [-0.2, 9.33, 34.01], [1.6, 9.3, 32.77], [4.34, 1.52, 32.81], [-1.17, 7.79, 32.78], [2.57, 1.54, 31.68], [0.62, 7.74, 30.57], [6.1, 1.47, 30.37], [3.43, 0.01, 30.48], [2.52, 7.77, 43.2], [5.24, 9.34, 43.2], [-3.85, 9.29, 42.34], [9.82, 1.5, 42.34], [4.3, 7.83, 42.34], [7.95, 1.5, 41.17], [6.14, 7.78, 39.99], [0.71, 1.5, 39.99], [3.43, 9.34, 39.99], [2.52, 7.77, 38.79], [5.24, 9.35, 38.79], [-3.83, 9.34, 37.58], [9.77, 1.5, 37.58], [4.33, 7.79, 37.58], [7.95, 1.5, 36.4], [6.14, 7.77, 35.24], [0.7, 1.51, 35.24], [3.42, 9.33, 35.24], [2.5, 7.78, 34.01], [5.23, 9.34, 34.07], [-3.81, 9.38, 32.91], [9.76, 1.48, 32.87], [4.32, 7.75, 32.87], [7.96, 1.47, 31.63], [6.27, 7.88, 30.65], [0.64, 1.49, 30.59], [3.32, 9.3, 30.34]], "relaxed_positions_A": [[3.96, 6.55, 7.25], [3.21, 0.15, 7.23], [9.08, 2.73, 7.23], [-1.39, 7.55, 7.2], [-0.44, 4.44, 7.2], [1.8, 6.83, 7.2], [-1.68, 8.59, 7.8], [-1.19, 3.68, 7.8], [2.84, 6.57, 7.8], [-1.38, 3.85, 9.05], [2.78, 6.3, 9.05], [-1.42, 8.68, 9.04], [10.86, 0.0, 9.03], [-4.43, 8.67, 9.05], [0.13, 1.24, 9.03], [4.28, 8.91, 9.05], [0.0, 6.27, 9.12], [5.36, 6.28, 9.37], [2.75, 1.5, 9.36], [8.18, 1.63, 9.37], [4.31, 3.71, 9.0], [5.48, 1.89, 9.02], [6.48, 3.81, 9.03], [5.42, 3.14, 9.01], [1.39, 8.74, 9.57], [-2.85, 6.25, 9.57], [1.44, 3.83, 9.57], [1.74, 4.09, 10.75], [1.01, 8.87, 10.76], [-2.76, 5.86, 10.76], [1.28, 5.1, 11.32], [0.36, 7.96, 11.32], [-1.65, 5.76, 11.31], [7.06, 5.58, 11.4], [2.52, 3.33, 11.39], [6.73, 0.51, 11.39], [3.8, 0.62, 11.62], [8.44, 2.99, 11.62], [4.06, 5.81, 11.63], [9.59, 1.15, 11.65], [5.08, 7.73, 11.66], [1.64, 0.55, 11.65], [9.18, 2.18, 12.23], [4.39, 6.86, 12.23], [2.73, 0.37, 12.23], [4.02, 7.03, 13.41], [-2.67, 9.38, 13.41], [-1.35, 2.41, 13.41], [5.43, 3.14, 13.6], [6.5, 2.47, 13.6], [5.48, 4.4, 13.6], [4.32, 2.55, 13.6], [0.0, 0.0, 13.75], [5.43, 0.0, 13.75], [-2.72, 4.71, 13.75], [2.72, 4.71, 13.75], [-1.07, 6.95, 13.9], [-0.05, 5.02, 13.9], [1.11, 6.86, 13.9], [0.0, 6.27, 13.9], [1.41, 2.38, 14.09], [8.1, 0.03, 14.09], [6.79, 7.0, 14.09], [-3.74, 7.25, 15.28], [1.03, 2.54, 15.28], [2.72, 9.03, 15.28], [-4.13, 8.31, 15.83], [0.3, 1.68, 15.83], [3.83, 8.83, 15.83], [1.65, 8.8, 15.91], [-3.02, 6.44, 15.91], [1.36, 3.58, 15.91], [-1.65, 3.75, 16.02], [3.02, 6.11, 16.02], [-1.36, 8.97, 16.02], [4.13, 4.23, 16.1], [5.13, 1.46, 16.1], [7.04, 3.72, 16.1], [3.74, 5.3, 16.66], [4.41, 0.59, 16.66], [8.15, 3.52, 16.66], [4.02, 0.76, 17.84], [8.2, 3.1, 17.84], [4.08, 5.55, 17.84], [0.0, 6.27, 18.04], [1.07, 5.6, 18.04], [0.05, 7.53, 18.04], [-1.11, 5.69, 18.04], [5.43, 3.14, 18.18], [0.0, 3.14, 18.18], [2.72, 7.84, 18.18], [-2.72, 7.84, 18.18], [9.8, 0.67, 18.33], [5.39, 8.15, 18.33], [1.11, 0.59, 18.33], [0.0, 0.0, 18.33], [6.85, 5.51, 18.53], [2.67, 3.17, 18.53], [6.79, 0.72, 18.53], [7.12, 0.98, 19.71], [6.46, 5.68, 19.71], [2.72, 2.75, 19.71], [6.74, 2.04, 20.27], [5.73, 4.82, 20.27], [3.83, 2.56, 20.27], [1.65, 2.53, 20.35], [7.85, 0.17, 20.35], [6.8, 6.72, 20.35], [3.78, 6.88, 20.46], [-2.42, 9.25, 20.46], [-1.36, 2.69, 20.46], [-1.3, 7.37, 20.54], [-0.3, 4.6, 20.54], [1.6, 6.85, 20.54], [-1.69, 8.43, 21.09], [-1.03, 3.73, 21.09], [2.72, 6.66, 21.09], [-1.41, 3.9, 22.28], [2.76, 6.24, 22.28], [-1.35, 8.69, 22.28], [0.0, 0.0, 22.47], [-4.37, 8.74, 22.47], [0.05, 1.26, 22.47], [4.32, 8.82, 22.47], [0.0, 6.27, 22.62], [5.43, 6.27, 22.62], [2.72, 1.57, 22.62], [8.15, 1.57, 22.62], [4.37, 3.81, 22.77], [5.39, 1.88, 22.77], [6.55, 3.72, 22.77], [5.43, 3.14, 22.77], [1.41, 8.65, 22.96], [-2.76, 6.31, 22.96], [1.35, 3.86, 22.96], [1.59, 4.03, 24.17], [1.13, 8.73, 24.17], [-2.76, 5.92, 24.15], [1.13, 5.03, 24.76], [0.44, 7.82, 24.7], [-1.69, 5.77, 24.77], [7.01, 5.69, 24.72], [2.3, 3.19, 24.78], [6.96, 0.27, 24.86], [4.01, 0.72, 25.0], [8.34, 2.84, 24.95], [4.07, 5.79, 24.91], [9.67, 1.12, 25.06], [5.12, 7.68, 25.08], [1.86, 0.45, 25.1], [9.16, 2.13, 25.61], [4.35, 6.83, 25.57], [2.99, 0.33, 25.62], [3.85, 7.0, 26.71], [-2.34, 9.24, 26.77], [9.46, 2.44, 26.77], [4.95, 3.67, 27.6], [7.31, 2.23, 28.97], [5.63, 4.57, 28.31], [4.21, 2.88, 28.38], [-5.1, 9.28, 27.29], [5.7, -0.6, 27.1], [7.84, 4.64, 26.96], [2.48, 4.61, 26.94], [-1.26, 7.59, 29.36], [-0.31, 4.79, 28.62], [0.48, 6.33, 27.32], [-0.47, 5.47, 27.49], [1.47, 2.56, 27.87], [2.53, 8.87, 28.43], [7.07, 6.87, 27.9], [7.05, 6.67, 29.26], [1.54, 2.79, 29.21], [2.2, 7.78, 29.3], [-3.74, 9.44, 29.45], [9.85, 1.36, 29.35], [4.64, 7.88, 29.35], [-0.11, 9.58, 29.41], [8.09, 4.51, 29.44], [2.61, 4.96, 29.35], [-0.18, 3.16, 43.2], [2.54, 4.73, 43.21], [4.32, 4.68, 42.34], [1.69, 6.3, 42.34], [1.6, 3.22, 42.34], [-0.18, 6.3, 41.17], [3.45, 3.16, 39.99], [3.44, 6.3, 39.99], [0.73, 4.73, 39.99], [-0.18, 3.16, 38.79], [2.54, 4.73, 38.79], [4.34, 4.72, 37.58], [1.64, 6.3, 37.58], [1.63, 3.17, 37.58], [-0.18, 6.3, 36.4], [3.44, 3.16, 35.21], [3.44, 6.29, 35.2], [0.72, 4.74, 35.2], [-0.18, 3.16, 34.0], [2.54, 4.74, 33.98], [4.35, 4.75, 32.75], [1.61, 6.29, 32.73], [1.65, 3.17, 32.78], [-0.21, 6.25, 31.57], [3.47, 3.16, 30.31], [3.53, 6.39, 30.28], [0.78, 4.51, 30.35], [5.25, 3.16, 43.2], [7.98, 4.73, 43.21], [-1.11, 4.68, 42.34], [7.12, 6.3, 42.34], [7.03, 3.22, 42.34], [5.26, 6.3, 41.17], [8.88, 3.16, 39.99], [-1.99, 6.3, 39.99], [6.16, 4.73, 39.99], [5.26, 3.16, 38.79], [7.97, 4.73, 38.79], [-1.09, 4.72, 37.58], [7.07, 6.3, 37.58], [7.06, 3.17, 37.58], [5.25, 6.3, 36.4], [8.86, 3.16, 35.22], [-1.99, 6.29, 35.22], [6.15, 4.73, 35.21], [5.27, 3.18, 33.98], [7.98, 4.72, 33.99], [-1.08, 4.73, 32.75], [7.06, 6.3, 32.78], [7.07, 3.21, 32.73], [5.24, 6.29, 31.62], [8.88, 2.93, 30.29], [-2.08, 6.11, 30.36], [6.13, 4.82, 30.31], [-2.9, 7.86, 43.2], [-0.17, 9.43, 43.21], [1.61, 9.38, 42.34], [4.41, 1.59, 42.34], [-1.12, 7.92, 42.34], [2.54, 1.6, 41.17], [0.73, 7.87, 39.99], [6.16, 1.59, 39.99], [-1.99, 9.43, 39.99], [-2.89, 7.87, 38.79], [-0.18, 9.44, 38.79], [1.63, 9.43, 37.58], [4.35, 1.59, 37.58], [-1.09, 7.88, 37.58], [2.54, 1.59, 36.4], [0.72, 7.86, 35.2], [6.16, 1.59, 35.2], [-1.99, 9.44, 35.23], [-2.9, 7.86, 34.02], [-0.18, 9.43, 34.0], [1.62, 9.43, 32.73], [4.34, 1.61, 32.79], [-1.12, 7.91, 32.78], [2.57, 1.59, 31.63], [0.54, 7.79, 30.42], [6.16, 1.69, 30.34], [3.53, 0.07, 30.39], [2.54, 7.86, 43.2], [5.26, 9.43, 43.21], [-3.83, 9.38, 42.34], [9.84, 1.59, 42.34], [4.32, 7.92, 42.34], [7.97, 1.6, 41.17], [6.16, 7.87, 39.99], [0.73, 1.59, 39.99], [3.44, 9.43, 39.99], [2.54, 7.87, 38.79], [5.25, 9.44, 38.79], [-3.81, 9.43, 37.58], [9.79, 1.59, 37.58], [4.35, 7.88, 37.58], [7.97, 1.59, 36.4], [6.15, 7.86, 35.23], [0.72, 1.61, 35.23], [3.43, 9.43, 35.22], [2.52, 7.86, 33.97], [5.24, 9.44, 34.03], [-3.78, 9.47, 32.88], [9.76, 1.6, 32.82], [4.32, 7.89, 32.79], [8.0, 1.54, 31.56], [6.24, 7.95, 30.55], [0.64, 1.59, 30.54], [3.36, 9.27, 30.32]], "largest_force_eV_per_A": 0.217}, "notes_on_the_results": {"warnings": ["The joined cell has rearranged, moving an atom of O in SrN₂O₆ by 2.3 Å, and another search could end elsewhere.", "The crystals have begun to react or mix, and the values include that. These atoms have lost at least half of their shortest bonds to their own crystal, and are bonded to the other: 8 O of SrN₂O₆ (from N to Ta) and 3 N of SrN₂O₆ (from O to Ta)."]}, "run_times": ["structure search with the learned potential PET-MAD and D3 (288 atoms): 1,635 s on 16 vCPUs (AMD EPYC).", "r²SCAN+rVV10 potentials and edges of a bulk crystal in our DFT code (36 atoms): 6 s on 16 vCPUs (AMD EPYC).", "HSE06 band edges of a bulk crystal in our DFT code (36 atoms): 16 s on 60 vCPUs (AMD EPYC).", "r²SCAN+rVV10 relaxation of a slab in our DFT code, 4 runs (108 to 288 atoms): 133 to 3,864 s each on 16 vCPUs (AMD EPYC, Intel Xeon).", "r²SCAN+rVV10 single point of a slab in our DFT code (288 atoms): 1,026 s on 60 vCPUs (Intel Xeon).", "r²SCAN+rVV10 single point of a slab in our DFT code, 2 runs (108 to 180 atoms): 134 to 206 s each on 16 vCPUs (AMD EPYC)."]}